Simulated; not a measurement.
{"series": "The 180° wall on (21-30), an IDB* with a kink every 2½ cells, whose step moves those kinks, in AlN, with a vacancy of N, with a charge of +3, at (0.667, 0.333, 0) of the non-polar parent's cell", "what_changes": "the cell's width", "about": "These values are gathered from the members' own records, and the series may have further members that aren't given here. A pair of members is compared in the methods that have both. The methods disagree on it if two put it in opposite orders, each by more than any stated margin, and it's otherwise too close to tell if one is within that margin. Signs are counted likewise. A percentage is null where the mean size is within the margin. Agreement between methods doesn't show that they're right.", "quantities": [{"quantity": "the defect's binding energy to the wall, in eV", "methods_and_checks": ["Plane-wave PAW DFT at 0 K in the DFT code. The structures are r²SCAN+rVV10's, and the other methods are single points on those, scaled to their own lattices. No measured binding energy was found. In cells of 1.5 to 2.25 times the area, those of 54 cases in wurtzites changed on average by 7% of their mean size (one more took another form), three in PbTiO₃ by 27% and nine in HfO₂ by 23%."], "members": [{"member": "one defect to 82 Å²", "note": "In r²SCAN+rVV10 the filled and empty levels of one structure lie only 0.12 eV apart, so its charges may not be where they are named. In r²SCAN the filled and empty levels of one structure lie only 0.14 eV apart, so its charges may not be where they are named. In PBEsol the filled and empty levels of one structure lie only 0.04 eV apart, so its charges may not be where they are named. In LDA the filled and empty levels of one structure lie only 0.04 eV apart, so its charges may not be where they are named.", "r²SCAN+rVV10": 0.524, "r²SCAN": 0.506, "PBEsol": 0.501, "LDA": 0.52, "HSE06": 0.509}, {"member": "one defect to 123 Å²", "r²SCAN+rVV10": 0.521, "r²SCAN": 0.5, "PBEsol": 0.499, "LDA": 0.517, "HSE06": 0.501}], "agreement": {"margin": 0.02, "all methods": {"on_each_member's_sign": {"agree": 2, "disagree": 0}, "on_each_pair's_order": {"agree": 0, "disagree": 0, "too_close_to_tell": 1}}, "r²SCAN against r²SCAN+rVV10": {"on_each_member's_sign": {"agree": 2, "disagree": 0}, "on_each_pair's_order": {"agree": 0, "disagree": 0, "too_close_to_tell": 1}, "mean_difference": -0.0195, "mean_absolute_difference_as_percent_of_the_mean_size": 3.7, "mean_absolute_difference_in_changes_between_members_as_percent_of_their_mean_size": null}, "PBEsol against r²SCAN+rVV10": {"on_each_member's_sign": {"agree": 2, "disagree": 0}, "on_each_pair's_order": {"agree": 0, "disagree": 0, "too_close_to_tell": 1}, "mean_difference": -0.0225, "mean_absolute_difference_as_percent_of_the_mean_size": 4.3, "mean_absolute_difference_in_changes_between_members_as_percent_of_their_mean_size": null}, "LDA against r²SCAN+rVV10": {"on_each_member's_sign": {"agree": 2, "disagree": 0}, "on_each_pair's_order": {"agree": 0, "disagree": 0, "too_close_to_tell": 1}, "mean_difference": -0.004, "mean_absolute_difference_as_percent_of_the_mean_size": 0.8, "mean_absolute_difference_in_changes_between_members_as_percent_of_their_mean_size": null}, "HSE06 against r²SCAN+rVV10": {"on_each_member's_sign": {"agree": 2, "disagree": 0}, "on_each_pair's_order": {"agree": 0, "disagree": 0, "too_close_to_tell": 1}, "mean_difference": -0.0175, "mean_absolute_difference_as_percent_of_the_mean_size": 3.3, "mean_absolute_difference_in_changes_between_members_as_percent_of_their_mean_size": null}}}, {"quantity": "the barrier of the step through the defect, as the mean of its two directions, less the clean wall's, in eV", "methods_and_checks": ["Plane-wave PAW DFT at 0 K in the DFT code. The structures are r²SCAN+rVV10's, and the other methods are single points on those, scaled to their own lattices. These barriers are for a periodic cell, and none has been checked against a measurement. In AlN eight defects' effects on one changed by 100% of their mean size, on average, in a cell of twice the area."], "members": [{"member": "one defect to 82 Å²", "note": "In r²SCAN+rVV10 the filled and empty levels of one structure lie only 0.12 eV apart, so its charges may not be where they are named. In r²SCAN the filled and empty levels of one structure lie only 0.14 eV apart, so its charges may not be where they are named. In PBEsol the filled and empty levels of one structure lie only 0.04 eV apart, so its charges may not be where they are named. In LDA the filled and empty levels of one structure lie only 0.04 eV apart, so its charges may not be where they are named.", "r²SCAN+rVV10": -0.476, "r²SCAN": -0.452, "PBEsol": -0.461, "LDA": -0.476, "HSE06": -0.439}, {"member": "one defect to 123 Å²", "r²SCAN+rVV10": -1.246, "r²SCAN": -1.224, "PBEsol": -1.168, "LDA": -1.209, "HSE06": -1.208}], "agreement": {"margin": 0.02, "all methods": {"on_each_member's_sign": {"agree": 2, "disagree": 0}, "on_each_pair's_order": {"agree": 1, "disagree": 0}}, "r²SCAN against r²SCAN+rVV10": {"on_each_member's_sign": {"agree": 2, "disagree": 0}, "on_each_pair's_order": {"agree": 1, "disagree": 0}, "mean_difference": 0.023, "mean_absolute_difference_as_percent_of_the_mean_size": 2.7, "mean_absolute_difference_in_changes_between_members_as_percent_of_their_mean_size": 0.3}, "PBEsol against r²SCAN+rVV10": {"on_each_member's_sign": {"agree": 2, "disagree": 0}, "on_each_pair's_order": {"agree": 1, "disagree": 0}, "mean_difference": 0.0465, "mean_absolute_difference_as_percent_of_the_mean_size": 5.4, "mean_absolute_difference_in_changes_between_members_as_percent_of_their_mean_size": 8.2}, "LDA against r²SCAN+rVV10": {"on_each_member's_sign": {"agree": 2, "disagree": 0}, "on_each_pair's_order": {"agree": 1, "disagree": 0}, "mean_difference": 0.0185, "mean_absolute_difference_as_percent_of_the_mean_size": 2.1, "mean_absolute_difference_in_changes_between_members_as_percent_of_their_mean_size": 4.8}, "HSE06 against r²SCAN+rVV10": {"on_each_member's_sign": {"agree": 2, "disagree": 0}, "on_each_pair's_order": {"agree": 1, "disagree": 0}, "mean_difference": 0.0375, "mean_absolute_difference_as_percent_of_the_mean_size": 4.4, "mean_absolute_difference_in_changes_between_members_as_percent_of_their_mean_size": 0.1}}}, {"quantity": "the highest climb to pass the defect, in the harder direction, less the clean wall's barrier, in eV", "methods_and_checks": ["Plane-wave PAW DFT at 0 K in the DFT code. The structures are r²SCAN+rVV10's, and the other methods are single points on those, scaled to their own lattices. These barriers are for a periodic cell, and none has been checked against a measurement. In AlN eight defects' effects on one changed by 100% of their mean size, on average, in a cell of twice the area."], "members": [{"member": "one defect to 82 Å²", "note": "In r²SCAN+rVV10 the filled and empty levels of one structure lie only 0.12 eV apart, so its charges may not be where they are named. In r²SCAN the filled and empty levels of one structure lie only 0.14 eV apart, so its charges may not be where they are named. In PBEsol the filled and empty levels of one structure lie only 0.04 eV apart, so its charges may not be where they are named. In LDA the filled and empty levels of one structure lie only 0.04 eV apart, so its charges may not be where they are named.", "r²SCAN+rVV10": 1.03, "r²SCAN": 1.024, "PBEsol": 0.946, "LDA": 0.978, "HSE06": 1.049}, {"member": "one defect to 123 Å²", "r²SCAN+rVV10": 0.902, "r²SCAN": 0.895, "PBEsol": 0.829, "LDA": 0.856, "HSE06": 0.908}], "agreement": {"margin": 0.02, "all methods": {"on_each_member's_sign": {"agree": 2, "disagree": 0}, "on_each_pair's_order": {"agree": 1, "disagree": 0}}, "r²SCAN against r²SCAN+rVV10": {"on_each_member's_sign": {"agree": 2, "disagree": 0}, "on_each_pair's_order": {"agree": 1, "disagree": 0}, "mean_difference": -0.0065, "mean_absolute_difference_as_percent_of_the_mean_size": 0.7, "mean_absolute_difference_in_changes_between_members_as_percent_of_their_mean_size": 0.8}, "PBEsol against r²SCAN+rVV10": {"on_each_member's_sign": {"agree": 2, "disagree": 0}, "on_each_pair's_order": {"agree": 1, "disagree": 0}, "mean_difference": -0.0785, "mean_absolute_difference_as_percent_of_the_mean_size": 8.1, "mean_absolute_difference_in_changes_between_members_as_percent_of_their_mean_size": 8.6}, "LDA against r²SCAN+rVV10": {"on_each_member's_sign": {"agree": 2, "disagree": 0}, "on_each_pair's_order": {"agree": 1, "disagree": 0}, "mean_difference": -0.049, "mean_absolute_difference_as_percent_of_the_mean_size": 5.1, "mean_absolute_difference_in_changes_between_members_as_percent_of_their_mean_size": 4.7}, "HSE06 against r²SCAN+rVV10": {"on_each_member's_sign": {"agree": 2, "disagree": 0}, "on_each_pair's_order": {"agree": 1, "disagree": 0}, "mean_difference": 0.0125, "mean_absolute_difference_as_percent_of_the_mean_size": 1.3, "mean_absolute_difference_in_changes_between_members_as_percent_of_their_mean_size": 10.2}}}]}